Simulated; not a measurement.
{"series": "Substitution in water of CCO[Si:1](OCC)(OCC)[O:2]CC, with 3 further water molecules", "what_changes": "the etchant", "about": "These values are gathered from the members' own records, and the series may have further members that aren't given here. A pair of members is compared in the methods that have both. The methods disagree on it if two put it in opposite orders, each by more than any stated margin, and it's otherwise too close to tell if one is within that margin. Signs are counted likewise. A percentage is null where the mean size is within the margin. Agreement between methods doesn't show that they're right.", "quantities": [{"quantity": "the free-energy barrier at 25 °C, in kJ/mol, as the largest rise from the separate reactants, their complex or an intermediate", "methods_and_checks": ["Each cluster is a free molecule, whose name gives the bond that breaks after a dash, or as atoms 1 and 2 of its SMILES, and one step's rate isn't a film's etch rate. The functionals' values are def2-TZVPD single points by PySCF 2.15.1, in SMD water unless another continuum is named, on B3LYP-D4's structures, which a learned potential proposed, and with B3LYP-D4's vibrations. Any CCSD(T) is Psi4 1.11's DLPNO, with MP2's correction to the basis limit and ωB97M-V's solvation. The separate reactants are the cluster alone, and the etchant with its waters, each at 1 mol/L but for water, which is pure. Every method's barrier is along the path whose top is the lowest found by ωB97M-V, though it may start from a minimum beside that path, and every method's highest free energy is on that same path, which needn't be the lowest by the other methods. These calculations missed their check against measurements. ωB97M-V's barriers are 13 kJ/mol (17%) off on average for molecules in water, and order 49 of 53 clearly different pairs rightly, but its differences are about as far off as the measured ones are large. Against films' etch rates it's 27 kJ/mol (30%) off for Si, Ge and their compounds, and 44 (54%) too low for metals' oxides. It orders only 24 of 35 clear pairs of films rightly, and wrongly makes nitride faster than silica in dilute HF, and Ge slower than Si in H₂O₂.", {"for": ["H₃O⁺ (hydrolysis)"], "about": "H₃O⁺ has to stay beside the bond, and one of its own few waters attacks, so its barrier is probably higher than in a bath. "}, {"for": ["H₃O⁺ (hydrolysis)"], "about": "Water's own path also runs in such a bath, so a barrier above water's doesn't mean that this etchant slows the step."}], "members": [{"member": "water", "note": "Associative.", "ωB97M-V": 101.2, "PBE0-D3(BJ)": 98.9, "r²SCAN-D4": 87.2, "LC-ωPBE-D3(BJ)": 103.1, "ωB97M-V in C-PCM": 114.5}, {"member": "H₃O⁺ (hydrolysis)", "note": "Associative.", "PBE0-D3(BJ)": 86.0, "r²SCAN-D4": 81.1, "LC-ωPBE-D3(BJ)": 86.4, "ωB97M-V in C-PCM": 74.7}]}, {"quantity": "the path's highest free energy above the separate reactants at 25 °C, in kJ/mol", "methods_and_checks": ["Each cluster is a free molecule, whose name gives the bond that breaks after a dash, or as atoms 1 and 2 of its SMILES, and one step's rate isn't a film's etch rate. The functionals' values are def2-TZVPD single points by PySCF 2.15.1, in SMD water unless another continuum is named, on B3LYP-D4's structures, which a learned potential proposed, and with B3LYP-D4's vibrations. Any CCSD(T) is Psi4 1.11's DLPNO, with MP2's correction to the basis limit and ωB97M-V's solvation. The separate reactants are the cluster alone, and the etchant with its waters, each at 1 mol/L but for water, which is pure. Every method's barrier is along the path whose top is the lowest found by ωB97M-V, though it may start from a minimum beside that path, and every method's highest free energy is on that same path, which needn't be the lowest by the other methods. These calculations missed their check against measurements. ωB97M-V's barriers are 13 kJ/mol (17%) off on average for molecules in water, and order 49 of 53 clearly different pairs rightly, but its differences are about as far off as the measured ones are large. Against films' etch rates it's 27 kJ/mol (30%) off for Si, Ge and their compounds, and 44 (54%) too low for metals' oxides. It orders only 24 of 35 clear pairs of films rightly, and wrongly makes nitride faster than silica in dilute HF, and Ge slower than Si in H₂O₂.", {"for": ["H₃O⁺ (hydrolysis)"], "about": "H₃O⁺ has to stay beside the bond, and one of its own few waters attacks, so its barrier is probably higher than in a bath. "}, {"for": ["H₃O⁺ (hydrolysis)"], "about": "Water's own path also runs in such a bath, so a barrier above water's doesn't mean that this etchant slows the step."}], "members": [{"member": "water", "ωB97M-V": 101.2, "PBE0-D3(BJ)": 98.9, "r²SCAN-D4": 87.2, "LC-ωPBE-D3(BJ)": 103.1, "ωB97M-V in C-PCM": 114.5}, {"member": "H₃O⁺ (hydrolysis)", "PBE0-D3(BJ)": 86.0, "r²SCAN-D4": 81.1, "LC-ωPBE-D3(BJ)": 86.4, "ωB97M-V in C-PCM": 74.7}]}]}